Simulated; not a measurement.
{"material": "perovskite SrTiO₃ with 4 Nd for Sr and 4 Al for Ti in 8 formula units, with its cations in a quasi-random order, stress-free", "wanted": "its energy against competing phases", "series": ["perovskite SrTiO₃ with 4 M for Sr and 4 Al for Ti in 8 formula units, with its cations in a quasi-random order, stress-free: M changes", "perovskite SrTiO₃ with n times 1 Nd for Sr and 1 Al for Ti, with its cations in a quasi-random order, stress-free: the share changes", "perovskite ATiO₃ with 4 Nd for A and 4 Al for Ti in 8 formula units, with its cations in a quasi-random order, stress-free: A changes"], "method": "Plane-wave PAW DFT in VASP 6.6.1 (a patched build, r10), at 0 K and without spin, in a neutral periodic cell, Sr₄Nd₄Ti₄Al₄O₂₄. It has a cutoff of 600 eV, mostly the GW potentials, a correction for Pulay stress, and 8 k-points, moved a quarter of a step off Γ. The 4f shell of Nd is held in the core. Its cations' order is the one in that cell whose pair correlations are nearest to a random alloy's. The learned potential PET-MAD searched for distortions from 34 shaken starts, and PBEsol relaxed its lowest 3 minima and went on from the lowest. As the cell repeats, its added Nd and Al atoms form an endless network of sites under 4 Å apart. Each functional relaxed the atoms and the lattice itself, and went on downhill wherever a vibration at Γ was unstable, alone or with a strain, whose stiffness was taken from the learned potential. So only distortions with this cell's period were tried. Each other phase has its own search and relaxations, in a cell and on a k-mesh of its own. HSE06's energies are for the r²SCAN+rVV10 structures, as PBEsol's on a fine k-mesh plus the hybrid's change from it on a coarse one.", "definitions": "A formula unit is that of the undoped host, SrTiO₃, with its share of any added or missing atoms. Energies have no zero-point or thermal part, and no surfaces. A cell's framework is the bonds of the cations on Ti's sites, up to 1.3 times each one's mean length. The cell counts as its phase while it keeps most of the ideal framework's bonds, gains few others, and keeps roughly its shape, so it may be tilted, distorted, or rebuilt around a dopant. Coordinations are Hoppe's effective ones. Other compounds of these elements, which weren't tried, may lie lower.", "known_errors": ["These energies have no check against measurements for such oxides.", "In four cases, finer k-meshes moved these energies by up to 1.5 meV per formula unit (6% of that difference), and HSE06's by up to 4 meV (1% of that one).", "A doped cell is one arrangement, and not an average over them. So the arrangement, and the cell's shape, can decide the sign of a change, and of a trend with the share.", "The learned potential slightly favours polar forms. Of the first 135 cells that were searched again from another seed, two ended lower, by 1 and 4 meV per formula unit. "], "a_formula_unit_could_split_into": {"perovskite SrTiO₃": 0.5, "perovskite NdAlO₃": 0.5}, "its energy over the compounds into which it could split, in meV per formula unit": {"r²SCAN+rVV10": 99.8, "PBEsol": 81.8, "LDA": 76.8, "HSE06": 106.9, "methods_agree_on_the_sign": "yes"}, "each_phase_in_r²SCAN+rVV10": {"perovskite": {"space_group": "Cc", "a_b_c_A": [3.829, 3.829, 3.806], "volume_per_formula_unit_A3": 55.8, "mean_bond_A_and_coordination": {"Sr": [2.68, 10.7], "Nd": [2.587, 10.1], "Ti": [1.94, 6.0], "Al": [1.913, 6.0]}, "framework's_bonds": {"ideal": 48, "lost": 0, "new": 0}, "largest_shift_from_an_ideal_site_A": 0.43, "HSE06_gap_eV": 4.03}, "perovskite SrTiO₃": {"space_group": "Cc", "a_b_c_A": [3.899, 3.899, 3.894], "volume_per_formula_unit_A3": 59.2, "mean_bond_A_and_coordination": {"Sr": [2.743, 11.7], "Ti": [1.949, 5.9]}, "framework's_bonds": {"ideal": 24, "lost": 0, "new": 0}, "largest_shift_from_an_ideal_site_A": 0.13, "HSE06_gap_eV": 3.49}, "perovskite NdAlO₃": {"space_group": "R-3c", "a_b_c_A": [3.747, 3.747, 3.746], "volume_per_formula_unit_A3": 52.6, "mean_bond_A_and_coordination": {"Nd": [2.577, 10.2], "Al": [1.89, 6.0]}, "framework's_bonds": {"ideal": 24, "lost": 0, "new": 0}, "largest_shift_from_an_ideal_site_A": 0.25, "HSE06_gap_eV": 5.61}}, "run_times": ["a search with the learned potential PET-MAD, 3 runs (20 to 40 atoms): 71 to 202 s each on 16 vCPUs (AMD EPYC, Intel Xeon).", "PBEsol relaxation in VASP, 4 runs (40 atoms): 298 to 668 s each on 32 vCPUs (AMD EPYC).", "PBEsol forces on displaced atoms in VASP, 7 runs (40 atoms): 1,223 to 1,584 s each on 32 vCPUs (AMD EPYC).", "r²SCAN+rVV10 relaxation in VASP (40 atoms): 1,151 s on 32 vCPUs (AMD EPYC).", "PBEsol permittivity and Born charges by perturbation theory in VASP, 2 runs (40 atoms): 1,054 to 1,675 s each on 32 vCPUs (AMD EPYC).", "r²SCAN+rVV10 forces on displaced atoms in VASP, 5 runs (40 atoms): 689 to 1,108 s each on 32 vCPUs (AMD EPYC).", "r²SCAN+rVV10 relaxation under constant forces in VASP, 2 runs (40 atoms): 841 to 1,155 s each on 32 vCPUs (AMD EPYC).", "r²SCAN+rVV10 levels on a fine mesh in VASP (40 atoms): 535 s on 32 vCPUs (AMD EPYC).", "PBEsol relaxation under constant forces in VASP, 2 runs (40 atoms): 221 to 223 s each on 32 vCPUs (AMD EPYC).", "PBEsol levels on a fine mesh in VASP, 2 runs (40 atoms): 395 to 409 s each on 32 vCPUs (AMD EPYC).", "LDA relaxation in VASP (40 atoms): 356 s on 32 vCPUs (AMD EPYC).", "LDA forces on displaced atoms in VASP, 2 runs (40 atoms): 441 to 1,405 s each on 32 vCPUs (AMD EPYC).", "LDA permittivity and Born charges by perturbation theory in VASP (40 atoms): 1,418 s on 32 vCPUs (AMD EPYC).", "LDA relaxation under constant forces in VASP, 2 runs (40 atoms): 226 to 278 s each on 32 vCPUs (AMD EPYC).", "LDA levels on a fine mesh in VASP (40 atoms): 463 s on 32 vCPUs (AMD EPYC).", "HSE06 single point in VASP, 3 runs (20 to 40 atoms): 289 to 735 s each on 32 vCPUs (AMD EPYC, Intel Xeon).", "dielectric-dependent hybrid single point in VASP (40 atoms): 855 s on 32 vCPUs (AMD EPYC).", "PBEsol relaxation in VASP, 4 runs (20 atoms): 75 to 316 s each on 16 vCPUs (AMD EPYC).", "PBEsol forces on displaced atoms in VASP, 4 runs (20 atoms): 328 to 1,289 s each on 16 vCPUs (AMD EPYC).", "r²SCAN+rVV10 relaxation in VASP, 5 runs (20 atoms): 293 to 1,280 s each on 16 vCPUs (AMD EPYC).", "PBEsol permittivity and Born charges by perturbation theory in VASP, 2 runs (20 atoms): 369 to 1,308 s each on 16 vCPUs (AMD EPYC).", "r²SCAN+rVV10 forces on displaced atoms in VASP, 9 runs (20 atoms): 351 to 840 s each on 16 vCPUs (AMD EPYC).", "LDA relaxation in VASP, 3 runs (20 atoms): 202 to 856 s each on 16 vCPUs (AMD EPYC).", "LDA forces on displaced atoms in VASP, 5 runs (20 atoms): 135 to 369 s each on 16 vCPUs (AMD EPYC, Intel Xeon).", "PBEsol levels on a fine mesh in VASP, 2 runs (20 atoms): 79 to 176 s each on 16 vCPUs (AMD EPYC)."]}